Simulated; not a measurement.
{"material": "Cmcm ZrSi₂(001) on C2/c NdNbO₄(010)", "family": "metals on semiconductors and insulators", "design": {"substrate": "NdNbO4", "film": "ZrSi2", "fit": 1}, "method": "One abrupt interface between two stoichiometric slabs in vacuum, at 0 K, with the film strained to the substrate. Indices are on the axes of each space group's standard setting. Each crystal was relaxed beforehand in r²SCAN+rVV10 in VASP. The learned potential PET-MAD ranked its faces and endings, and with D3 chose the arrangement, and but for magnetic metals and some other magnets set the film's thinning and inner displacements and each slab's far face, which DFT holds as they are. r²SCAN+rVV10 in our DFT code (PAW, 480 eV, dipole correction) relaxed up to 6 Å on each side of the interface, and the same atoms of each slab alone, for up to three pairs of endings. The values are those of the pair with the highest work of separation less the cost of its two cuts, which is the potential's less what the bare slabs gain in DFT. Band edges are those of the unstrained bulk crystals in HSE06, plus any spin–orbit shift from r²SCAN in VASP, lined up by the atoms' potentials in each slab's middle, and followed to the interface along any field there.", "check_against_measurements": {"summary": "The barriers were compared with published measurements on 249 pairs, whatever face was measured and with a pair's two barriers related by its measured gap, and were 0.45 eV off for electrons and 0.53 for holes (root mean square), with the largest misses on wide gaps. Their differences between two substrates under one metal beat predicting none, though for electrons only narrowly without the gaps of over 5 eV, but those between two metals on one substrate didn't: they were 0.44 eV off against 0.38, though 70% of those measured at 0.2 eV or more had the right sign. The works were compared with those of 62 pairs, mostly from liquid drops on ceramics or glass and then raised by 28% (the median by which the solid metals' calculated surface energies exceed their liquids' measured surface tensions), and were 0.76 J/m² too high on average, most of all on nitrides, SiC and diamond, and their differences were worse than predicting none (1.04 against 0.54 J/m²). The dipole is unchecked. Where two metals' barriers were calculated to differ by 0.65 eV or more, the measured difference was typically a third of that, so a ranking of metals is the calculation's, and may not hold in real contacts. The 25 electron barriers that were calculated at 0.6 eV or less, with 1.5 eV or more for holes, were 0.5 eV too low on average. About a fifth of the library was added after this comparison: most of its magnets, ordered alloys and semimetals, every crystal of over 24 atoms, and those with Pr, Nd or a noble gas. Eleven electron barriers with those metals, seven of them Cr's, were then 0.77 eV off, or 0.43 without Cr on BN, which was 2.2 eV too low. Three more were stopped unfinished.", "properties": {"electron barrier": {"bar": "missed, with an error in a change of substrate of 0.63 eV, against a bar of 0.40 and 1.31 for predicting no change", "least_change_taken_as_resolved": "0.65 eV"}, "hole barrier": {"bar": "missed, with an error in a change of substrate of 0.80 eV, against a bar of 0.40 and 1.71 for predicting no change", "least_change_taken_as_resolved": "0.8 eV"}}, "failed": {"a barrier's change between two metals on one substrate": "an error of 0.44 eV, against a bar of 0.40 and 0.38 for predicting no change", "work of separation": "an error in a change of 1.04 J/m², against a bar of 0.45 and 0.54 for predicting no change"}}, "known_limit": "Against measurements of liquid metals on crystals with a gap, this method's works of separation did worse than predicting no change. They are those of ideal, clean faces, and can be many times the measured ones, above all on diamond, SiC and nitrides.", "warnings": ["The 4f electrons of Nd are held in the core, as for a trivalent atom, by pslibrary's PAW files with an added f projector that was set by agreement with VASP.", "In real NdNbO₄, 4f levels can lie inside this gap, which may then be narrower by half an eV or more, and neither code has them.", "Nothing tests how far the two crystals would react in time, or whether this interface could be grown. Other faces, endings or oxygen contents can give very different values."], "substrate": {"formula": "NdNbO4", "space_group": "C2/c", "lattice_lengths_A": [7.228, 11.286, 5.157], "face": "(010)", "cells_in_the_ending": 1, "outer_planes_before_relaxing": "O₂, NdNb at 1.0 Å, O₂ at 2.0 Å, O₂ at 2.7 Å", "on_the_relaxed_bare_face": "each element's outermost atom lies at a depth of 0.0 Å for O, 0.9 Å for Nd and 1.1 Å for Nb", "hse06_gap_eV": 5.18, "r2scan_rvv10_gap_without_spin_orbit_coupling_eV": 4.12, "spin_orbit_coupling_included": true, "bare_ionisation_energy_eV": 8.05, "bare_electron_affinity_eV": 2.87}, "film": {"formula": "ZrSi2", "space_group": "Cmcm", "lattice_lengths_A": [3.682, 14.811, 3.664], "face": "(001)", "cells_in_the_ending": 1, "outer_planes_before_relaxing": "ZrSi₂, ZrSi₂ at 1.8 Å", "on_the_relaxed_bare_face": "each element's outermost atom lies at a depth of 0.0 Å for Si and 0.2 Å for Zr", "note": "The lattice lengths are the unstrained crystal's, and the bare levels the strained film's.", "bare_work_function_eV": 4.43}, "fit": "3 cells of ZrSi₂(001) on 3 of NdNbO₄(010), with [1-10] along [102], in 84.3 Å² and 207 atoms; the film is strained by +4.1% and −1.1% in the plane and −0.9% along its normal", "values": {"electron_barrier_eV": 0.62, "hole_barrier_eV": 4.56, "work_of_separation_J_per_m2": 1.06, "shortest_distance_across_A": 1.82, "interface_dipole_eV": 0.94}, "standard_errors": {}, "definitions": {"electron_barrier_eV": "The substrate's conduction edge less the Fermi level.", "hole_barrier_eV": "The Fermi level less the substrate's valence edge.", "work_of_separation_J_per_m2": "The energy to part the interface into two relaxed slabs, with the film still strained.", "shortest_distance_across_A": "The shortest distance between an atom of the substrate and one of the film.", "interface_dipole_eV": "How far joining raises the film's levels against the substrate's, from where a common vacuum level puts them."}, "search": ["the learned potential PET-MAD, with D3's dispersion, relaxed 32 placings, and has a work of separation of 1.19 J/m² for this one", "NdNbO₄ ends, before relaxing and in one cell of its face, in O₂, NdNb at 1.0 Å, O₂ at 2.0 Å, O₂ at 2.7 Å", "ZrSi₂ ends, before relaxing and in one cell of its face, in ZrSi₂, ZrSi₂ at 1.8 Å", "the potential has no spin, and was given La in place of Nd"], "other_endings": [], "bonding": "shortest distance across 1.82 Å (Si–O, the film's atom first); contacts within 1.17 times their covalent radii and 0.7 Å of both atoms' shortest: Si–O 2.4 per nm² at 1.82–1.83 Å, Zr–O 4.7 per nm² at 2.12–2.39 Å, Si–Nd 4.7 per nm² at 2.99–3.20 Å", "structure": {"cell_A": [[5.563, 5.447, 0.0], [-9.907, 5.447, 0.0], [0.0, 0.0, 48.0]], "symbols": "O O Nd Nb O O O O Nb Nd O O O O Nd Nb O O O O Nb Nd O O O O Nd Nb O O O O Nb Nd O O O O Nd Nb O O O O Nb Nd O O O O Nd Nb O O O O Nb Nd O O O O Nd Nb O O O O Nb Nd O O O O Nd Nb O O O O Nb Nd O O O O Nd Nb O O O O Nb Nd O O O O Nd Nb O O O O Nb Nd O O O O Nd Nb O O O O Nb Nd O O O O Nd Nb O O O O Nb Nd O O O O Nd Nb O O O O Nb Nd O O Zr Si Si Zr Si Si Zr Si Si Zr Si Si Zr Si Si Zr Si Si Zr Si Si Zr Si Si Zr Si Si Zr Si Si Zr Si Si Zr Si Si Zr Si Si Zr Si Si Zr Si Si Zr Si Si Zr Si Si Zr Si Si Zr Si Si Zr Si Si Zr Si Si", "substrate_atoms": 144, "positions_from_the_learned_potential_A": [[-5.08, 4.4, 6.58], [-1.84, 6.51, 6.58], [-3.26, 8.18, 7.46], [-0.88, 5.45, 7.72], [-7.27, 4.19, 8.52], [0.36, 6.71, 8.52], [-2.29, 6.77, 9.32], [-4.22, 9.58, 9.32], [-3.46, 5.45, 10.09], [-0.68, 8.17, 10.42], [-4.63, 6.26, 11.27], [-7.46, 4.63, 11.28], [-2.07, 7.34, 12.34], [-4.44, 9.0, 12.34], [-0.88, 5.45, 13.22], [-3.26, 8.17, 13.49], [-4.4, 6.86, 14.31], [-2.12, 9.48, 14.31], [-5.1, 4.03, 15.04], [-1.82, 6.86, 15.04], [-0.68, 8.17, 15.86], [-3.46, 5.45, 16.14], [-1.86, 9.0, 17.02], [0.51, 7.34, 17.02], [-4.85, 4.62, 17.98], [-2.07, 6.28, 17.98], [-3.26, 8.17, 18.86], [-0.88, 5.45, 19.14], [-7.18, 4.14, 19.95], [0.26, 6.75, 19.95], [-2.32, 6.75, 20.69], [-4.2, 9.59, 20.69], [-3.46, 5.45, 21.5], [-0.68, 8.17, 21.78], [-4.65, 6.28, 22.66], [-7.43, 4.62, 22.66], [-2.09, 7.31, 23.75], [-4.39, 8.95, 23.67], [-0.93, 5.43, 24.58], [-3.26, 8.17, 24.91], [-4.48, 6.93, 25.83], [-1.95, 9.38, 25.68], [-5.02, 4.08, 26.5], [-1.9, 6.8, 26.52], [-0.68, 8.16, 27.15], [-8.59, 5.48, 27.51], [-1.84, 9.01, 28.35], [0.54, 7.35, 28.34], [-4.68, 9.85, 6.58], [-7.0, 6.51, 6.58], [1.49, 2.73, 7.46], [-6.04, 5.45, 7.72], [3.04, 4.19, 8.52], [-4.8, 6.71, 8.52], [-7.45, 6.77, 9.32], [0.53, 4.13, 9.32], [-8.62, 5.45, 10.09], [-5.84, 8.17, 10.42], [0.12, 0.82, 11.27], [2.86, 4.63, 11.28], [-7.23, 7.34, 12.34], [0.31, 3.55, 12.34], [-6.04, 5.45, 13.22], [1.49, 2.72, 13.49], [0.35, 1.42, 14.31], [2.63, 4.03, 14.31], [-4.7, 9.48, 15.04], [-6.98, 6.86, 15.04], [-5.84, 8.17, 15.86], [-8.62, 5.45, 16.14], [2.89, 3.55, 17.02], [-4.65, 7.34, 17.02], [-4.45, 10.07, 17.98], [-7.22, 6.28, 17.98], [1.49, 2.72, 18.86], [-6.04, 5.45, 19.14], [3.13, 4.14, 19.95], [-4.9, 6.75, 19.95], [-7.48, 6.75, 20.69], [0.56, 4.14, 20.69], [-8.62, 5.45, 21.5], [-5.84, 8.17, 21.78], [0.1, 0.83, 22.66], [2.88, 4.62, 22.66], [-7.27, 7.34, 23.75], [0.32, 3.54, 23.77], [-6.0, 5.45, 24.56], [1.48, 2.71, 24.93], [0.23, 1.44, 25.74], [2.73, 4.01, 25.68], [-4.47, 9.48, 26.23], [-7.13, 7.0, 26.47], [-5.79, 8.31, 27.04], [1.68, 5.4, 27.48], [3.66, 4.22, 28.23], [-4.99, 7.36, 28.5], [0.08, 4.4, 6.58], [3.32, 6.51, 6.58], [-3.67, 2.73, 7.46], [4.27, 5.45, 7.72], [-2.12, 4.19, 8.52], [-0.05, 1.26, 8.52], [2.86, 6.77, 9.32], [-4.62, 4.13, 9.32], [1.7, 5.45, 10.09], [-1.08, 2.73, 10.42], [0.53, 6.26, 11.27], [-2.3, 4.63, 11.28], [-2.48, 1.9, 12.34], [-4.85, 3.55, 12.34], [4.27, 5.45, 13.22], [-3.66, 2.72, 13.49], [0.76, 6.86, 14.31], [-2.52, 4.03, 14.31], [0.05, 4.03, 15.04], [-2.23, 1.42, 15.04], [-1.09, 2.72, 15.86], [1.7, 5.45, 16.14], [-2.27, 3.55, 17.02], [0.1, 1.9, 17.02], [0.3, 4.62, 17.98], [3.09, 6.28, 17.98], [-3.66, 2.72, 18.86], [4.27, 5.45, 19.14], [-2.02, 4.14, 19.95], [-0.15, 1.31, 19.95], [2.84, 6.75, 20.69], [-4.6, 4.14, 20.69], [1.7, 5.45, 21.5], [-1.09, 2.72, 21.78], [0.51, 6.28, 22.66], [-2.28, 4.62, 22.66], [-2.51, 1.98, 23.73], [-4.8, 3.58, 23.76], [4.28, 5.45, 24.48], [-3.65, 2.74, 24.95], [0.6, 6.95, 25.68], [-2.44, 3.96, 25.92], [0.18, 3.87, 26.54], [-2.42, 1.42, 26.31], [-1.13, 2.58, 27.16], [-3.48, 5.45, 27.8], [-1.99, 3.45, 28.68], [-0.59, 1.24, 28.36], [1.01, 7.25, 41.16], [-1.69, 6.4, 41.42], [-1.84, 2.68, 41.09], [-0.63, 4.62, 39.52], [2.25, 5.66, 39.42], [-3.41, 3.67, 39.47], [1.01, 7.29, 37.61], [-1.91, 6.17, 37.64], [-1.79, 2.78, 37.59], [-0.65, 4.6, 35.81], [2.26, 5.69, 35.81], [-3.41, 3.67, 35.81], [1.01, 7.28, 34.01], [-1.93, 6.14, 34.03], [-1.8, 2.77, 34.01], [-0.66, 4.58, 32.18], [2.31, 5.72, 32.16], [-3.45, 3.69, 32.15], [0.88, 7.25, 30.46], [-1.8, 6.28, 30.34], [-1.98, 2.78, 30.35], [-2.29, 9.07, 41.16], [-4.99, 8.22, 41.42], [-5.15, 4.5, 41.09], [-3.93, 6.44, 39.52], [-1.05, 7.48, 39.42], [-6.71, 5.49, 39.47], [-2.29, 9.11, 37.61], [-5.21, 7.98, 37.64], [-5.09, 4.6, 37.59], [-3.95, 6.42, 35.81], [-1.04, 7.51, 35.81], [-6.71, 5.49, 35.81], [-2.31, 9.1, 34.03], [-5.2, 8.04, 33.98], [-5.11, 4.58, 34.05], [-3.94, 6.46, 32.18], [-1.1, 7.44, 32.25], [-6.7, 5.45, 32.18], [-2.27, 9.03, 30.46], [-4.96, 8.04, 30.17], [-5.07, 4.56, 30.56], [4.31, 5.44, 41.16], [1.62, 4.59, 41.42], [-8.45, 6.31, 41.09], [2.67, 2.81, 39.52], [-4.36, 9.3, 39.42], [-0.11, 1.86, 39.47], [4.32, 5.48, 37.61], [1.39, 4.35, 37.64], [-8.4, 6.41, 37.59], [2.65, 2.79, 35.81], [-4.35, 9.32, 35.81], [-0.1, 1.86, 35.81], [4.32, 5.49, 34.0], [1.43, 4.38, 33.96], [-8.4, 6.42, 33.99], [2.73, 2.8, 32.09], [-4.34, 9.39, 32.19], [-0.08, 1.82, 32.03], [4.29, 5.36, 30.18], [1.46, 4.52, 30.34], [-8.3, 6.3, 30.52]], "relaxed_positions_A": [[-5.08, 4.4, 6.58], [-1.84, 6.51, 6.58], [-3.26, 8.18, 7.46], [-0.88, 5.45, 7.72], [-7.27, 4.19, 8.52], [0.36, 6.71, 8.52], [-2.29, 6.77, 9.32], [-4.22, 9.58, 9.32], [-3.46, 5.45, 10.09], [-0.68, 8.17, 10.42], [-4.63, 6.26, 11.27], [-7.46, 4.63, 11.28], [-2.07, 7.34, 12.34], [-4.44, 9.0, 12.34], [-0.88, 5.45, 13.22], [-3.26, 8.17, 13.49], [-4.4, 6.86, 14.31], [-2.12, 9.48, 14.31], [-5.1, 4.03, 15.04], [-1.82, 6.86, 15.04], [-0.68, 8.17, 15.86], [-3.46, 5.45, 16.14], [-1.86, 9.0, 17.02], [0.51, 7.34, 17.02], [-4.85, 4.62, 17.98], [-2.07, 6.28, 17.98], [-3.26, 8.17, 18.86], [-0.88, 5.45, 19.14], [-7.18, 4.14, 19.95], [0.26, 6.75, 19.95], [-2.32, 6.75, 20.69], [-4.2, 9.59, 20.69], [-3.46, 5.45, 21.5], [-0.68, 8.17, 21.78], [-4.65, 6.28, 22.66], [-7.43, 4.62, 22.66], [-2.06, 7.3, 23.66], [-4.41, 8.98, 23.55], [-0.93, 5.43, 24.55], [-3.26, 8.21, 24.77], [-4.42, 6.92, 25.69], [-2.03, 9.45, 25.52], [-5.11, 4.05, 26.46], [-1.8, 6.8, 26.49], [-0.65, 8.13, 27.26], [-8.65, 5.51, 27.34], [-1.98, 9.13, 28.16], [0.82, 7.3, 28.14], [-4.68, 9.85, 6.58], [-7.0, 6.51, 6.58], [1.49, 2.73, 7.46], [-6.04, 5.45, 7.72], [3.04, 4.19, 8.52], [-4.8, 6.71, 8.52], [-7.45, 6.77, 9.32], [0.53, 4.13, 9.32], [-8.62, 5.45, 10.09], [-5.84, 8.17, 10.42], [0.12, 0.82, 11.27], [2.86, 4.63, 11.28], [-7.23, 7.34, 12.34], [0.31, 3.55, 12.34], [-6.04, 5.45, 13.22], [1.49, 2.72, 13.49], [0.35, 1.42, 14.31], [2.63, 4.03, 14.31], [-4.7, 9.48, 15.04], [-6.98, 6.86, 15.04], [-5.84, 8.17, 15.86], [-8.62, 5.45, 16.14], [2.89, 3.55, 17.02], [-4.65, 7.34, 17.02], [-4.45, 10.07, 17.98], [-7.22, 6.28, 17.98], [1.49, 2.72, 18.86], [-6.04, 5.45, 19.14], [3.13, 4.14, 19.95], [-4.9, 6.75, 19.95], [-7.48, 6.75, 20.69], [0.56, 4.14, 20.69], [-8.62, 5.45, 21.5], [-5.84, 8.17, 21.78], [0.1, 0.83, 22.66], [2.88, 4.62, 22.66], [-7.25, 7.31, 23.62], [0.3, 3.56, 23.64], [-6.01, 5.44, 24.54], [1.48, 2.7, 24.77], [0.25, 1.45, 25.58], [2.72, 3.99, 25.53], [-4.51, 9.49, 26.1], [-7.11, 6.97, 26.34], [-5.78, 8.3, 26.93], [1.73, 5.36, 27.31], [3.65, 4.21, 28.1], [-4.94, 7.37, 28.36], [0.08, 4.4, 6.58], [3.32, 6.51, 6.58], [-3.67, 2.73, 7.46], [4.27, 5.45, 7.72], [-2.12, 4.19, 8.52], [-0.05, 1.26, 8.52], [2.86, 6.77, 9.32], [-4.62, 4.13, 9.32], [1.7, 5.45, 10.09], [-1.08, 2.73, 10.42], [0.53, 6.26, 11.27], [-2.3, 4.63, 11.28], [-2.48, 1.9, 12.34], [-4.85, 3.55, 12.34], [4.27, 5.45, 13.22], [-3.66, 2.72, 13.49], [0.76, 6.86, 14.31], [-2.52, 4.03, 14.31], [0.05, 4.03, 15.04], [-2.23, 1.42, 15.04], [-1.09, 2.72, 15.86], [1.7, 5.45, 16.14], [-2.27, 3.55, 17.02], [0.1, 1.9, 17.02], [0.3, 4.62, 17.98], [3.09, 6.28, 17.98], [-3.66, 2.72, 18.86], [4.27, 5.45, 19.14], [-2.02, 4.14, 19.95], [-0.15, 1.31, 19.95], [2.84, 6.75, 20.69], [-4.6, 4.14, 20.69], [1.7, 5.45, 21.5], [-1.09, 2.72, 21.78], [0.51, 6.28, 22.66], [-2.28, 4.62, 22.66], [-2.5, 1.94, 23.59], [-4.84, 3.58, 23.67], [4.27, 5.46, 24.42], [-3.67, 2.7, 24.82], [0.68, 6.86, 25.53], [-2.5, 3.97, 25.76], [0.16, 3.91, 26.4], [-2.38, 1.4, 26.17], [-1.15, 2.6, 27.04], [-3.49, 5.45, 27.64], [-2.03, 3.47, 28.51], [-0.58, 1.28, 28.23], [1.06, 7.28, 41.0], [-1.64, 6.43, 41.25], [-1.8, 2.71, 40.92], [-0.58, 4.65, 39.35], [2.3, 5.69, 39.26], [-3.36, 3.7, 39.31], [1.06, 7.32, 37.44], [-1.86, 6.2, 37.47], [-1.74, 2.81, 37.43], [-0.6, 4.63, 35.65], [2.31, 5.72, 35.65], [-3.36, 3.7, 35.65], [1.06, 7.31, 33.83], [-1.86, 6.2, 33.84], [-1.75, 2.79, 33.78], [-0.59, 4.63, 31.99], [2.32, 5.73, 31.98], [-3.41, 3.73, 31.95], [0.95, 7.28, 30.25], [-1.73, 6.31, 30.1], [-1.89, 2.84, 30.23], [-2.24, 9.1, 41.0], [-4.94, 8.25, 41.25], [-5.1, 4.53, 40.92], [-3.88, 6.47, 39.35], [-1.0, 7.51, 39.26], [-6.66, 5.52, 39.31], [-2.24, 9.14, 37.44], [-5.16, 8.01, 37.47], [-5.04, 4.63, 37.43], [-3.9, 6.45, 35.65], [-1.0, 7.54, 35.65], [-6.66, 5.52, 35.65], [-2.26, 9.12, 33.85], [-5.12, 8.06, 33.81], [-5.05, 4.61, 33.84], [-3.87, 6.49, 31.98], [-1.04, 7.49, 32.03], [-6.65, 5.5, 31.96], [-2.26, 9.08, 30.27], [-4.89, 8.11, 30.02], [-5.04, 4.57, 30.31], [4.36, 5.47, 41.0], [1.67, 4.62, 41.25], [-8.4, 6.34, 40.92], [2.72, 2.84, 39.35], [-4.31, 9.33, 39.26], [-0.06, 1.89, 39.31], [4.36, 5.51, 37.44], [1.44, 4.38, 37.47], [-8.35, 6.44, 37.43], [2.7, 2.82, 35.65], [-4.3, 9.35, 35.65], [-0.05, 1.89, 35.65], [4.36, 5.5, 33.83], [1.49, 4.42, 33.8], [-8.35, 6.44, 33.8], [2.77, 2.83, 31.95], [-4.31, 9.41, 32.02], [-0.03, 1.87, 31.88], [4.32, 5.39, 30.06], [1.52, 4.5, 30.17], [-8.27, 6.36, 30.32]], "largest_force_eV_per_A": 0.058}, "run_times": ["structure search with the learned potential PET-MAD and D3 (207 atoms): 346 s on 16 vCPUs (AMD EPYC).", "r²SCAN+rVV10 potentials and edges of a bulk crystal in our DFT code (12 atoms): 11 s on 16 vCPUs (Intel Xeon).", "HSE06 band edges of a bulk crystal in our DFT code (12 atoms): 70 s on 16 vCPUs (AMD EPYC).", "r²SCAN+rVV10 relaxation of a slab in our DFT code, 3 runs (63 to 207 atoms): 61 to 1,228 s each on 16 vCPUs (Intel Xeon).", "r²SCAN+rVV10 single point of a slab in our DFT code (207 atoms): 221 s on 60 vCPUs (Intel Xeon).", "r²SCAN+rVV10 single point of a slab in our DFT code, 2 runs (63 to 144 atoms): 72 to 246 s each on 16 vCPUs (Intel Xeon)."]}